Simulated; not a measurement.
{"property": "structure and energy of a dislocation's core", "host": "InN", "host_structure": "wurtzite", "dislocation": "basal 90° Shockley partial", "burgers_vector": "1/3⟨1-100⟩, 2.05 Å long", "line": "⟨11-20⟩", "glide_plane": "(0001)", "form": "In core: a bonding that the learned potential proposed; N core: a bonding that the learned potential proposed, split or spread over 6 Å", "series": "The basal 90° Shockley partial by host and by form, and the dislocations of InN.", "cell": "A periodic cell of 288 atoms, 7.1 Å long along the line, has two straight dislocations of opposite sign, joined by a ribbon of I2 stacking fault. Each lies 12 Å from the nearest other, and the cell was strained to cancel its mean stress, except along the line. The two cores are chemically unlike, and can carry opposite charges, which shifts each one's electrostatic potential.", "method": "Plane-wave PAW DFT, at 0 K, with no vibrations or spin–orbit coupling. Every run has a cutoff of 330 eV (the middle of its fade, and below the program's default for many elements) and Gaussian smearing of 0.01 eV. r²SCAN relaxed the structures, at its own lattice. The values in HSE06 and LAK are single points on those, scaled for LAK to its own volume. Each supercell's energy follows the DFT code's search for lower electronic states, magnetic ones included. Forces are under 0.005 eV/Å on a 1×1×2 k-mesh that is shifted by a quarter step. The final energies and bands are on Γ-centred meshes, of 1×1×6 in r²SCAN and LAK, and 1×1×4 in HSE06.", "search": "Classical potentials, fitted to other crystals of this sort or to this one, relaxed 704 starts from elasticity, some after heating. DFT relaxed 3 of their low or well-known forms. The learned potential PET-MAD then relaxed 480 random leaps from the lowest, and DFT relaxed 4 of its other forms. Any that then split widely, glided or reacted with its partner is left out, though it may be lower. Only neutral, stoichiometric cells of this period were tried.", "definition": "Energies are for each Å of one dislocation, as the mean of the two. The excess is over the same atoms in the perfect crystal, and depends on this cell. The core's energy is that less the array's anisotropic elastic energy and the fault's, such that a lone dipole of width d along x has 2 E_core + 2 K ln(d/b) + γd. So it depends on the choice of b as the core's radius. The excess volume is the cell's over the crystal's for the same atoms, at the crystal's length along the line. Forms are compared by the core's energy, with r²SCAN's elastic and fault energies in every method.", "known_errors": "This kind of calculation missed its check against measurements. Only 4 of 11 HSE06 level depths were within a factor of 1.5 (median error 61%), and those of partials in CdTe, ZnSe and GaN, which charge each other in these cells, were 680–850% too deep. r²SCAN matched 9 of 11 imaged forms, no better than guessing, missing AlN's edge and GaN's mixed core. Two spacings in CdTe were 1% and 11% too wide. Energies and bond lengths are unchecked. For the lowest forms of 12 partials and Lomer dislocations, a cell with 1.8 times the atoms changed the core's energy by 0.005 eV/Å (2%) on average, and the array's HSE06 gap by 0.05 eV (5%). Split and metallic cores can change several times as much. In 19 random cases, twice as many leaps from another seed found a lower form twice, by up to 0.015 eV/Å (4%), and once missed the first search's, by 0.07 eV/Å (12%). In 58 tests of r²SCAN, PBEsol and RPBE on small cells, these settings gave forces within 0.5% of those at 600 eV with the default cores.", "doubts": ["Some of these results are doubtful; see the notes after them."], "excess_energy_eV_per_ang": {"r²SCAN": 0.758, "HSE06": 0.779, "LAK": 0.791}, "in_r²SCAN": {"core_energy_eV_per_ang": 0.412, "elastic_energy_eV_per_ang": 0.315, "prefactor_K_eV_per_ang": 0.177, "fault_energy_mJ_per_m2": 84, "excess_volume_ang3_per_ang": 0.0, "crystal": {"lattice_ang": {"a": 3.548, "c": 5.722}, "stiffness_GPa": {"C11": 223, "C12": 110, "C13": 91, "C33": 228, "C44": 51}}}, "forms": {"energy_over_r²SCAN's_lowest_form_eV_per_ang": {"In core: a bonding that the learned potential proposed; N core: a bonding that the learned potential proposed, split or spread over 6 Å": {"r²SCAN": 0.0, "HSE06": 0.0, "LAK": 0.0}, "In core: another bonding, which relaxed from the start 'glide set, unreconstructed'; N core: glide set, unreconstructed": {"r²SCAN": 0.08, "HSE06": 0.104, "LAK": 0.054}}, "caution": "Some of these results are doubtful; see the notes after them.", "starts_that_gave_no_form_of_their_own": {"glide set, with the single-period reconstruction": "It became like the form: In core: another bonding, which relaxed from the start 'glide set, unreconstructed'; N core: glide set, unreconstructed."}, "notes_on_the_results": {"caution": ["The forms' two cores ended from 12 to 18 Å apart along x. The elastic term makes up for that only roughly: one 60° core of Si differed by 0.06 eV/Å (18%) between 17 and 21 Å."]}}, "Kohn_Sham_levels": {"about": "In eV above the perfect crystal's valence edge, as the potential at the atoms farthest from the cores places it, and at the mesh's k-points. They include the shifts from the array's strain and its fault. Where has_gap is false, bands overlap or are partly filled. bands has up to four filled and four empty ones that reach into the gap (in a magnetic cell each is one spin's), each as its lowest and highest level, its filling, and at its end nearest mid-gap its shares within 2.3 bonds of the In core and the N core (where an even spread gives 0.11).", "r²SCAN": {"crystal's_gap": 0.08, "highest_filled_level": 0.97, "lowest_empty_level": 1.01, "has_gap": true}, "HSE06": {"crystal's_gap": 0.68, "highest_filled_level": 1.45, "lowest_empty_level": 1.68, "has_gap": true, "bands": [[0.08, 0.32, 1.0, 0.01, 0.85], [0.56, 1.01, 1.0, 0.89, 0.0], [1.16, 1.45, 1.0, 0.93, 0.0]]}, "LAK": {"crystal's_gap": 0.23, "highest_filled_level": 1.08, "lowest_empty_level": 1.1, "has_gap": false, "sum_of_the_moments'_sizes_muB": 0.38}}, "structure_in_r²SCAN": {"about": "z is along the line, and y normal to (0001). The atoms nearest to a core are given as element, x, y and z in Å from its middle, and Löwdin charge in e (less the cell's mean). Atoms count as bonded within 1.2 times the crystal's bond, and like ones that share no unlike neighbour within 1.22 times their covalent radii's sum and 1.4 bonds (1.5 if both lack a neighbour). A core is named after the element of most of its oddly bonded atoms.", "cell_ang": [[18.95, -17.22, 0.08], [17.8, 17.22, 0.05], [0.0, 0.0, 7.1]], "In core": {"period_ang": 3.55, "in_7.10_ang_of_line": {"rings_of_3_4_5_or_7_atoms": {"4": 4, "5": 4, "7": 12}, "atoms_without_their_four_usual_neighbours": {"In bonded to 2 In and 3 N": 4}}, "shortest_and_longest_bonds_ang": {"In–N": [2.14, 2.24], "In–In": [3.09, 3.17]}, "least_and_greatest_bond_angle_deg": [69, 147], "least_and_greatest_Voronoi_volume_percent_over_the_crystal's": [-2.5, 15.7], "electron's_potential_energy_around_it_over_the_far_atoms'_eV": -0.05, "atoms": ["In 1.08 0.14 3.49 0.64", "In 1.10 0.14 7.07 0.66", "In -1.47 0.11 1.75 0.66", "In -1.51 0.11 5.28 0.70", "N 1.98 -0.71 5.28 -0.86", "N 2.03 -0.73 1.73 -0.87", "N -2.45 -0.67 7.06 -0.87", "N -2.47 -0.67 3.51 -0.88", "N 1.36 2.28 3.51 -0.89", "N 1.35 2.29 7.06 -0.89", "N -1.63 2.27 5.28 -0.89", "N -1.64 2.27 1.73 -0.90", "In 0.38 3.01 5.28 0.89", "In 0.38 3.02 1.74 0.89", "In 1.22 -2.81 5.29 0.87", "In 1.23 -2.81 1.74 0.87", "In -2.09 -2.82 7.06 0.88", "In -2.09 -2.82 3.51 0.88", "N -0.93 -3.42 5.29 -0.87", "N -0.93 -3.42 1.74 -0.87", "In -2.64 2.93 3.51 0.89", "In -2.64 2.93 7.06 0.89", "In 4.05 0.03 5.28 0.85", "In 4.08 0.03 1.73 0.85"]}, "N core": {"period_ang": 7.1, "in_7.10_ang_of_line": {"rings_of_3_4_5_or_7_atoms": {"5": 3, "7": 10}, "atoms_without_their_four_usual_neighbours": {"In bonded to 1 In and 3 N": 2, "N bonded to 1 In and 2 N": 1, "N bonded to 2 In and 1 N": 1, "N bonded to 3 In and 1 N": 1}}, "shortest_and_longest_bonds_ang": {"In–N": [2.1, 2.54], "In–In": [3.12, 3.12], "N–N": [1.29, 1.33]}, "least_and_greatest_bond_angle_deg": [76, 151], "least_and_greatest_Voronoi_volume_percent_over_the_crystal's": [-32.1, 11.5], "electron's_potential_energy_around_it_over_the_far_atoms'_eV": -0.14, "atoms": ["N -0.31 0.22 6.16 0.08", "N -0.61 -0.30 0.21 -0.47", "N 0.93 0.05 5.70 -0.49", "N -0.94 0.01 3.35 -0.87", "In 1.49 0.73 3.55 0.71", "In -1.93 0.82 1.67 0.85", "In 2.00 0.79 0.49 0.64", "In -2.00 0.97 4.94 0.85", "In 1.13 -1.91 1.78 0.79", "In 1.20 -2.20 5.41 0.91", "In -1.70 -2.03 3.54 0.90", "In -1.76 -2.32 0.03 0.92", "N -0.81 -2.85 5.32 -0.91", "N -0.77 -2.87 1.81 -0.90", "N 1.57 2.92 3.59 -0.87", "N -1.56 2.97 1.69 -0.87", "N 1.65 2.93 0.08 -0.87", "N 2.11 -2.69 3.56 -0.88", "N -1.57 3.05 5.25 -0.88", "N 2.18 -2.76 0.10 -0.90", "In 0.57 3.61 5.38 0.89", "In 0.54 3.66 1.81 0.88", "N 3.76 0.22 3.67 -0.88", "N -3.98 0.13 5.26 -0.87", "N -4.01 0.12 1.70 -0.88", "N 4.02 0.18 0.12 -0.90"]}}, "notes_on_the_results": {"doubts": ["In r²SCAN this cell has little or no gap, so its energy and structure may depend on the few k-points along the line, and a hybrid's gap or moments there can be false.", "A core is split or spread over 6 Å, so its parts lie nearer to the other dislocation than its middle does, and its energy depends on this cell more than a compact one's.", "The DFT code warned of gap_may_close in HSE06."]}, "run_times": ["r²SCAN relaxations of a clean dipole's atoms and cell, in the DFT code, 6 runs (288 atoms): 673 to 3,631 s each on 16 vCPUs (AMD EPYC).", "r²SCAN single point of a clean dipole, with a search for lower electronic states, in the DFT code (288 atoms): 50 s on one H200.", "HSE06 single point of a clean dipole, with a search for lower electronic states, in the DFT code (288 atoms): 45 s on one H200.", "LAK single point of a clean dipole, with a search for lower electronic states, in the DFT code (288 atoms): 56 s on one H200.", "r²SCAN relaxations of the stacking fault alone, in the DFT code (12 atoms): 65 s on 8 vCPUs (AMD EPYC).", "a search for other forms of the cores, with the learned potential PET-MAD, 3 runs (288 atoms): 316 to 592 s each on 16 vCPUs (AMD EPYC, Intel Xeon).", "r²SCAN single point of the perfect supercell, with a search for lower electronic states, in the DFT code (288 atoms): 21 s on one H200.", "HSE06 single point of the perfect supercell, with a search for lower electronic states, in the DFT code (288 atoms): 36 s on one H200.", "LAK single point of the perfect supercell, with a search for lower electronic states, in the DFT code (288 atoms): 23 s on one H200."]}